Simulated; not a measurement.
{"property": "nucleation of a metal on a surface: a small cluster, flat against heaped", "metal": "In", "atoms": 2, "substrate": "bare β-Mo₂N(001)", "series": ["In clusters on bare β-Mo₂N(001), by the number of atoms", "Clusters of 2 atoms on bare β-Mo₂N(001), by the metal", "Clusters of 2 In atoms, by the substrate"], "slab": "The slab was cut from the bulk crystal, with 4 atomic layers. The lowest 2 are held at the bulk's places. Its cell has 96 atoms. In r²SCAN+rVV10 this slab is slightly lower with weak magnetic moments, which may be an artefact of the functional.", "method": "Plane-wave PAW DFT, with a dipole correction, a 3×3 k-mesh and 0.15 eV of Gaussian smearing, from which the energies are extrapolated to none. PBEsol (cutoff 510 eV) chose the structures. r²SCAN+rVV10 (510 eV) and RPBE (510 eV) relaxed those again wherever they give a value, with no wider search. All are on r²SCAN+rVV10's lattice. In the DFT code each final energy had a search for lower electronic states with collinear spins, which doesn't try every magnetic order. There is no spin–orbit, zero-point or thermal term, and no vibrations were calculated. The free atom is in each method's lowest state, which needn't be the real atom's.", "search": "The learned potentials PET-MAD-S v1.6.0 and PET-OMat-S v1.0.0 (with D3) and a third one relaxed 350 random, grown and altered starts, and any that split or came within 4.3 Å of its periodic image was dropped. PBEsol at 450 eV on a 2×2 k-mesh shifted off Γ began to relax 4 of their low structures, and went on with 4, of which 1 had the full settings. A potential also chose some of the relaxations' steps, but every structure here ends on DFT's own forces (at most 0.06 eV/Å, or 0.08 in the other relaxed methods).", "definitions": "A cluster is heaped if an atom sits on top of others, or stands over 1.2 Å above one and clearly further from the slab, so an upright one counts. Any other is called flat, and can be tilted, puckered or even three-dimensional. Either may be a saddle. One under which a bond of the slab has parted counts apart, as reacted. Reactions, alloying and defects weren't searched for. But for their difference, the energies are of the lower of flat and heaped, and a positive binding is a gain.", "known_errors": "This method missed our own marks against measurements. In r²SCAN+rVV10, dimers' binding on metals had a median error of 47% (0.09 eV; always guessing the measured median gives 34%), too strong in 6 of 14, with the right sign in 10 of 11 changes over 0.1 eV. Lone atoms' binding, nearly all on metals, had a median error of 26% (0.53 eV; always guessing the measured median gives 15%), too strong in 21 of 26, with the right sign in 48 of 62 changes over 0.1 eV. Whether the flat cluster of six is the lower gave the observed wetting in 50 of 59 pairs, and wrongly said 'wets' in 9 and 'does not wet' in 0, while guessing that metals alone are wetted gets 50. No nitride, silica or passivated face was among these. A search of twice the effort from another seed, on 25 random pairs of this sort, ended over 0.1 eV lower for 8 of 129 structures and as much higher for 1 (by at most 1.2 eV, or 11% of that one's binding against free atoms). It found 6 forms that the first hadn't, and missed 3. With a denser mesh (and a metal one layer thicker) or a wider sheet, the binding per atom of 12 clusters of four against free atoms moved by at most 0.09 eV (2%). Heaped less flat moved by at most 0.11 eV (10% of its mean size), but for one case whose new search missed the lowest heap, by 2.0 eV.", "doubts": ["Some of these results are doubtful; see the notes after them."], "energies_eV": {"binding per atom, against lone adatoms": {"PBEsol": -0.07, "r²SCAN+rVV10": 0.01, "RPBE": 0.0}, "binding of the last atom, against a lone adatom": {"PBEsol": -0.14, "r²SCAN+rVV10": 0.01, "RPBE": -0.01}, "binding per atom, against free atoms": {"PBEsol": 3.14, "r²SCAN+rVV10": 3.15, "RPBE": 2.18}}, "agreement_on_the_sign": {"binding per atom, against lone adatoms": "too close to tell, as a value is within 0.04 eV of zero"}, "forms_not_found": {"heaped": "The potentials' search gave no heaped structure, so DFT tried none."}, "structures_in_PBEsol": {"surface_cell_ang": [[12.01, 0.0], [0.0, 12.01]], "flat": {"shape": "a line", "raised_atoms": 0, "distances_between_neighbours_ang": [3.13], "each_atom's_nearest_in_the_slab_ang": ["Mo 2.86, Mo 2.87, Mo 2.89, Mo 2.89", "N 2.31"], "heights_over_the_clean_slab's_highest_atom_but_H_ang": [1.64, 2.0], "largest_move_of_a_slab_atom_but_H_ang": 0.3, "bader_charge_e": 0.09, "atoms'_Hirshfeld_moments_muB": [0.0, 0.0], "moment_of_the_cell_muB": 0.0, "work_function_eV": 4.03, "binding_within_the_cluster_lifted_off_and_frozen_eV": 1.49, "binding_of_that_frozen_cluster_to_the_slab_eV": 4.79, "distance_to_its_periodic_image_ang": 8.9, "atoms_from_its_middle_ang": ["In -0.02 1.56 -0.18", "In 0.02 -1.56 0.18"], "nearest_slab_atoms_ang": ["N -0.01 -1.40 -2.12", "Mo -1.50 3.09 -2.08", "Mo 1.58 0.14 -2.08", "Mo -1.53 0.11 -2.18", "Mo 1.46 3.08 -2.14", "Mo 1.50 -2.90 -2.18", "Mo -1.57 -2.95 -2.09"]}}, "lone_adatom": {"binding_against_the_free_atom_eV": {"PBEsol": 3.21, "r²SCAN+rVV10": 3.14, "RPBE": 2.19}, "in_PBEsol": {"each_atom's_nearest_in_the_slab_ang": ["Mo 2.85, Mo 2.85, Mo 2.86, Mo 2.86"], "heights_over_the_clean_slab's_highest_atom_but_H_ang": [1.62], "largest_move_of_a_slab_atom_but_H_ang": 0.07, "bader_charge_e": -0.02, "atoms'_Hirshfeld_moments_muB": [0.0], "moment_of_the_cell_muB": 0.0, "work_function_eV": 4.05}}, "free_atom's_unpaired_electrons": {"PBEsol": 1.0, "r²SCAN+rVV10": 1.0, "RPBE": 1.0}, "clean_slab_in_PBEsol": {"work_function_eV": 3.91}, "notes_on_the_results": {"doubts": ["The clean slab is magnetic in r²SCAN+rVV10, which may be an artefact, and the energies there include whatever of that magnetism the metal quenches."]}, "run_times": ["relaxations with a learned potential, and not DFT, 4 runs (97 to 98 atoms): 1 to 11 s each on one shared H100.", "search for a cluster's structures on the learned potential PET-MAD-S v1.6.0, 2 runs (97 to 98 atoms): 221 to 351 s each on 8 vCPUs (Intel Xeon).", "search for a cluster's structures on the learned potential PET-OMat-S v1.0.0, 2 runs (97 to 98 atoms): 131 to 494 s each on 8 vCPUs (AMD EPYC, Intel Xeon).", "PBEsol points of a first look at a cluster, in the DFT code, 3 runs (97 to 98 atoms): 71 to 102 s each on 8 vCPUs (AMD EPYC).", "PBEsol points of a first look at a cluster (first steps chosen on PET-MAD-S v1.6.0, corrected to them), in the DFT code, 3 runs (97 to 98 atoms): 97 to 114 s each on 8 vCPUs (AMD EPYC, AMD EPYC 9755).", "PBEsol points of a first look at a cluster (first steps chosen on PET-OMat-S v1.0.0, corrected to them), in the DFT code, 3 runs (97 to 98 atoms): 84 to 98 s each on 8 vCPUs (AMD EPYC, AMD EPYC 9755).", "PBEsol points that relax a cluster (first steps chosen on PET-MAD-S v1.6.0, corrected to them), in the DFT code, 2 runs (97 to 98 atoms): 110 to 141 s each on 8 vCPUs (AMD EPYC).", "PBEsol points that relax a cluster (first steps chosen on PET-OMat-S v1.0.0, corrected to them), in the DFT code, 3 runs (97 to 98 atoms): 58 to 774 s each on 8 vCPUs (AMD EPYC, Intel Xeon).", "PBEsol points that relax a cluster, with the search for lower states (first steps chosen on PET-MAD-S v1.6.0, corrected to them), in the DFT code (98 atoms): 406 s on 32 vCPUs (AMD EPYC).", "r²SCAN+rVV10 points that relax a cluster, with the search for lower states (first steps chosen on PET-MAD-S v1.6.0, corrected to them), in the DFT code (98 atoms): 819 s on 32 vCPUs (AMD EPYC).", "RPBE points that relax a cluster, with the search for lower states (first steps chosen on PET-MAD-S v1.6.0, corrected to them), in the DFT code (98 atoms): 401 s on 32 vCPUs (AMD EPYC).", "PBEsol single points of a cluster lifted off its slab, with the search for lower states, in the DFT code (2 atoms): 37 s on 8 vCPUs (AMD EPYC).", "r²SCAN+rVV10 relaxation of a clean slab (96 atoms): 4,029 s on 16 vCPUs (AMD EPYC).", "PBEsol relaxation of a clean slab, 2 runs (96 atoms): 168 to 531 s each on 16 vCPUs (AMD EPYC).", "test of whether clusters break a slab's bonds, on the learned potential PET-MAD-S v1.6.0 (100 atoms): 101 s on 4 vCPUs (Intel Xeon).", "test of whether clusters break a slab's bonds, on the learned potential PET-OMat-S v1.0.0 (100 atoms): 113 s on 4 vCPUs (AMD EPYC).", "drawing of a cluster's random starts, 14 runs (97 to 102 atoms): 2 to 4 s each on 4 vCPUs (AMD EPYC).", "PBEsol points that relax a cluster, with the search for lower states (first steps chosen on PET-OMat-S v1.0.0, corrected to them), in the DFT code (97 atoms): 412 s on 32 vCPUs (AMD EPYC).", "r²SCAN+rVV10 points that relax a cluster, with the search for lower states (first steps chosen on PET-OMat-S v1.0.0, corrected to them), in the DFT code (97 atoms): 990 s on 32 vCPUs (AMD EPYC).", "RPBE relaxation of a clean slab, 2 runs (96 atoms): 236 to 641 s each on 16 vCPUs (AMD EPYC).", "RPBE points that relax a cluster, with the search for lower states (first steps chosen on PET-OMat-S v1.0.0, corrected to them), in the DFT code (97 atoms): 346 s on 32 vCPUs (AMD EPYC).", "PBEsol single point of a clean slab, with the search for lower states, in the DFT code (96 atoms): 425 s on 16 vCPUs (AMD EPYC).", "PBEsol states of a free atom in the DFT code (1 atoms): 118 s on 8 vCPUs (AMD EPYC).", "r²SCAN+rVV10 single point of a clean slab, with the search for lower states, in the DFT code (96 atoms): 1,066 s on 16 vCPUs (AMD EPYC).", "r²SCAN+rVV10 states of a free atom in the DFT code (1 atoms): 201 s on 8 vCPUs (AMD EPYC).", "RPBE single point of a clean slab, with the search for lower states, in the DFT code (96 atoms): 553 s on 16 vCPUs (AMD EPYC).", "RPBE states of a free atom in the DFT code (1 atoms): 85 s on 8 vCPUs (Intel Xeon)."]}